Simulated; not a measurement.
{"reaction": "GeCl4 + Si2H6 → GeHCl3 + SiH3SiH2Cl", "what": "Exchange of ligands in the gas: Cl on Ge changes places with H on the Si of Si2H6.", "about": "One reaction of two uncharged molecules in the gas. The first is a precursor for atomic layer or chemical vapour deposition, a fragment of one or the product of its earlier exchanges, and the other a co-reactant, etchant, by-product or radical that it may meet. Such reactions run where doses overlap, and are only analogues of those on a surface. The reaction was listed by rule, so the same pair may react faster in another way, and its molecules may never have been made. Each is taken as a monomer, though some, such as BH3 and many of Al's, dimerise. Formulas show which atoms are joined, and no multiple bonds.", "method": {"program": "PySCF 2.15.1, in Gaussian basis sets with density fitting. Elements beyond Kr have scalar-relativistic core potentials, and lighter ones no relativity.", "search": "The learned potential OrbMol-v2 searched each molecule's shapes, conformers and spins. It sought the path from random guesses with the bonds half made, and by drawing the free molecules together, and followed each saddle down on both sides. Isomers of one complex are taken to interconvert freely.", "structures": "The lowest few forms of each molecule and the lowest path's saddles were relaxed in ωB97X-D3(BJ), in def2-TZVP with def2-SVP on C and H. So were that path's intermediates, and the reactants' complex and the deepest one where the potential binds them by over 34 kJ/mol, in one whole spin. That functional also gave the harmonic vibrations (by finite differences), the dipoles, the Mayer bond orders and the Hirshfeld charges, whose free atoms are spherical, spin-restricted Hartree–Fock ones.", "energies": "Single points on those structures in def2-TZVPD, with no counterpoise correction. ωB97M-V is the main method, and each molecule has the spin that is lowest in it. Open shells are unrestricted, and so is a singlet saddle, pair's complex or molecule with a partly filled d shell, where ωB97X-D3(BJ) finds that lower. Those states were tested for stability only in that functional, from which the others start. The d⁰ molecules of Cr, Ru and Os were tested too, unless a doubt says otherwise, but are taken as open shells only where all four functionals prefer that by 8 kJ/mol or more, since exact exchange favours it. Other singlet molecules are restricted and untested. r²SCAN has no exact exchange, and usually puts barriers too low. Spin–orbit coupling is left out, but for the levels of free O, OH and halogen atoms, which are from separate first-order PBE0 runs in our DFT code.", "CCSD(T)": "On restricted Hartree–Fock orbitals with a frozen core, in def2-TZVPP, plus MP2's change on going to def2-QZVPP. It isn't extrapolated to a complete basis. Transition metals' outer s and p shells, and the d shells of Ga to Br and In to I, are correlated in these valence bases with no counterpoise correction, which overbinds their saddles and complexes (by up to 26 kJ/mol, or 39%, in a few tests in MP2).", "thermal_terms": "Ideal gases at 1 bar, of rigid rotors with unscaled harmonic vibrations, each in one conformer. The entropy of modes under about 100 cm⁻¹ is damped by Grimme's formula. All the methods share these terms.", "rates": "Transition-state theory from the free reactants over each saddle, with Eckart's tunnelling. That is in series with their meeting, as hard spheres 5 Å across, and with the products' parting, by detailed balance with such a meeting (or for a single product, with its falling apart at kT/h). They're forward rates, in the limit of high pressure, with any complex in a steady state. An error of 10 kJ/mol changes one eightfold at 300 °C. The shared entropies' error can be tenfold too, and isn't in the spread."}, "known_errors": ["Against measurements on small molecules, ωB97M-V missed three of our five marks. Its reaction enthalpies are off by 7 kJ/mol on average (8%) in 27 cases with no transition metal, which passed, and by 20 (24%) in 14 with one, which missed. Its 16 rates of abstraction are off threefold on average, which passed. Its 12 other rates are off twentyfold, and their changes between like cases by 106%, which missed. The worst are its only two of transition metals: Ti(NMe2)4 with NH3 is ten million times too slow, for no known reason, and Fe(CO)4 with H2, which changes spin, 20,000 times too fast. Its 20 activation energies are off by 7 kJ/mol (42%), which missed. In that order CCSD(T), which lacks that Ti case, is off by 6%, 16%, elevenfold, eightfold and 21%. Four more cases have no calculated rate. Nearly all the rates are of silanes and germanes, and none is of Mo, W, Ru, Rh or Ir, nor of an exchange between centres, a silylation, an addition to an oxo or a transfer of O.", "In 47 random cases with a rate, most of them small, a separate search from other random starts gave one over ten times higher in 1 (2%), by 300,000 times, and over ten times lower in 2.", "DFT refines only the potential's lowest saddle for a stage, unless that fails. "], "molecules": {"GeCl4": {"spin": "singlet", "reacting_bonds": ["Ge–Cl 2.11 Å, order 1.12"], "charges_e": ["Ge +0.42"], "dipole_D": 0.0, "symmetry_number": 12}, "Si2H6": {"spin": "singlet", "reacting_bonds": ["Si–H 1.49 Å, order 0.95"], "charges_e": ["Si +0.20"], "dipole_D": 0.0, "symmetry_number": 6}, "GeHCl3": {"spin": "singlet", "reacting_bonds": ["Ge–H 1.52 Å, order 0.91"], "charges_e": ["Ge +0.41"], "dipole_D": 1.5, "symmetry_number": 3}, "SiH3SiH2Cl": {"spin": "singlet", "reacting_bonds": ["Si–Cl 2.06 Å, order 1.11"], "charges_e": ["Si +0.25"], "dipole_D": 1.44, "symmetry_number": 1}}, "reaction_enthalpy_at_298_K_kJ_mol": {"ωB97M-V": -26.9, "PW6B95-D3(BJ)": -26.5, "PBE0-D3(BJ)": -26.2, "r²SCAN-D4": -25.1, "CCSD(T)": -25.4, "range": "1.8 kJ/mol, 7% of their mean size", "signs": "agree"}, "of_which_zero_point_kJ_mol": 3.0, "reaction_entropy_at_298_K_J_mol_K": 29.0, "ωB97M-V_reaction_free_energy_at_1_bar_kJ_mol": {"100 °C": -37.6, "200 °C": -40.4, "300 °C": -43.0, "400 °C": -45.6}, "paths": [{"whole_spin": "singlet", "tries": 192, "path": "The lowest found. A lower one may exist.", "stages": [{"saddle_between": "the reactants' complex and the products' complex, by descents in DFT", "imaginary_mode_cm-1": "288i", "enthalpy_over_the_free_reactants_at_298_K_kJ_mol": {"ωB97M-V": 170.1, "PW6B95-D3(BJ)": 158.9, "PBE0-D3(BJ)": 155.2, "r²SCAN-D4": 158.4, "CCSD(T)": 179.7, "range": "24.5 kJ/mol, 15% of their mean size", "signs": "agree"}, "of_which_zero_point_kJ_mol": 3.3, "entropy_at_298_K_J_mol_K": -141.0, "parting": ["Ge–Cl 2.44 Å, order 0.55", "Si–H 1.68 Å, order 0.42"], "forming": ["Ge–H 1.64 Å, order 0.49", "Si–Cl 2.48 Å, order 0.51"], "other_bonds_between_the_two": ["Ge–Si 3.05 Å, order 0.17"], "charge_on_the_first_reactants_atoms_e": -0.12, "structure_Å": "Cl 0.00 0.00 0.00; Ge 1.71 0.15 1.24; Cl 2.88 -1.49 -0.12; Cl 0.85 1.10 3.00; Cl 3.17 1.61 0.74; Si 2.97 -2.46 2.16; H 2.57 -3.72 1.49; H 2.00 -1.09 2.26; H 2.40 -2.60 3.54; Si 5.19 -1.80 2.25; H 5.21 -0.32 2.25; H 5.89 -2.34 1.05; H 5.82 -2.31 3.49"}]}], "rates": {"°C": [100, 200, 300, 400], "log10_rate_constant_cm3_per_molecule_and_s": {"ωB97M-V": [-37.7, -32.6, -29.2, -26.8], "PW6B95-D3(BJ)": [-36.1, -31.3, -28.2, -26.0], "PBE0-D3(BJ)": [-35.6, -30.9, -27.9, -25.7], "r²SCAN-D4": [-36.0, -31.3, -28.1, -25.9], "CCSD(T)": [-39.0, -33.6, -30.1, -27.6], "range": [3.4, 2.7, 2.2, 1.9]}, "ωB97M-V_log10_chance_per_collision": [-28.2, -23.1, -19.8, -17.5], "ωB97M-V_limited_at_300_°C_by": "a saddle", "ωB97M-V_tunnelling_factor_at_the_highest_saddle": [1.1, 1.0, 1.0, 1.0]}, "run_times": ["search over shapes, conformers and spins, with the learned potential OrbMol-v2, 4 runs (5 to 8 atoms): 12 to 16 s each on 4 vCPUs (AMD EPYC, Intel Xeon).", "ωB97X-D3(BJ) relaxations and vibrations, and single points in four functionals, in PySCF, 2 runs (5 atoms): 82 to 176 s each on 8 vCPUs (AMD EPYC).", "ωB97X-D3(BJ) relaxations and vibrations, and single points in four functionals, in PySCF, 2 runs (8 atoms): 60 to 114 s each on 4 vCPUs (AMD EPYC, Intel Xeon).", "search for a reaction's path, with the learned potential OrbMol-v2, 2 runs (13 atoms): 209 to 357 s each on 16 vCPUs (AMD EPYC, Intel Xeon).", "ωB97X-D3(BJ) saddle search and vibrations, and single points in four functionals, in PySCF (13 atoms): 2,666 s on 8 vCPUs (Intel Xeon).", "CCSD(T) in a triple-zeta basis, and MP2 in that and a quadruple-zeta one, in PySCF (13 atoms): 1,758 s on 32 vCPUs (AMD EPYC).", "CCSD(T) in a triple-zeta basis, and MP2 in that and a quadruple-zeta one, in PySCF, 2 runs (5 atoms): 159 to 247 s each on 8 vCPUs (AMD EPYC).", "CCSD(T) in a triple-zeta basis, and MP2 in that and a quadruple-zeta one, in PySCF, 2 runs (8 atoms): 59 to 179 s each on 4 vCPUs (AMD EPYC)."]}